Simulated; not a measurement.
{"series": "The cleavage of rutile-type GeO2", "what_changes": "the plane", "about": "These values are gathered from the members' own records, and the series may have further members that aren't given here. A pair of members is compared in the methods that have both. The methods disagree on it if two put it in opposite orders, each by more than any stated margin, and it's otherwise too close to tell if one is within that margin. Signs are counted likewise. A percentage is null where the mean size is within the margin. Agreement between methods doesn't show that they're right.", "quantities": [{"quantity": "the lowest relaxed work of separation, in J/m²", "methods_and_checks": ["The work of separation is the energy to part the crystal at a cut, per unit area, and so is the sum of the two new faces' energies. The rigid one moves the two sides apart with no atom relaxed, and the traction is its slope with the opening. r²SCAN relaxed a member in VASP 6.6.1 (a patched build), and any other functional is a single point on its structures, strained to its own lattice but for HSE06 and r²SCAN+rVV10. On the cases calculated so far, the main method missed its check against published measurements, most of them taken from abstracts or at second hand: Griffith's toughness was off by 31% (0.18 MPa√m) at the median of 37 measured planes of brittle crystals, and too low in 25, and the order was right in 92% of the pairs whose measurements differ by over 30%. The plane of lowest toughness was one that is seen to cleave most readily in 36 of 47 crystals."], "members": [{"member": "(1 0 0)", "r2SCAN": 2.38, "PBEsol": 2.08, "r2SCAN+rVV10": 2.94, "HSE06": 2.06}, {"member": "(1 1 0)", "note": "Even in the plane's own cell, the clean faces are a reconstruction that the search found, and which may need heat to form. Relaxed as they were cut, their work without spin is 0.59 J/m², or 32%, higher. The cut's two faces differ, and charge or a field can pass between them through so thin a slab. The work may then depend on its thickness.", "r2SCAN": 1.819, "PBEsol": 1.551, "r2SCAN+rVV10": 2.4, "HSE06": 1.338}, {"member": "(0 0 1)", "note": "The narrow slab's relaxation reaches its held middle, whose bonds changed by up to 1.5% and whose forces reach 0.7 eV/Å. So a thicker slab may give a lower work.", "r2SCAN": 3.68, "PBEsol": 3.27, "r2SCAN+rVV10": 4.22, "HSE06": 3.29}, {"member": "(1 0 1)", "r2SCAN": 2.72, "PBEsol": 2.36, "r2SCAN+rVV10": 3.32, "HSE06": 2.13}], "agreement": {"margin": 0.03, "all methods": {"on_each_member's_sign": {"agree": 4, "disagree": 0}, "on_each_pair's_order": {"agree": 6, "disagree": 0}}, "PBEsol against r2SCAN": {"on_each_member's_sign": {"agree": 4, "disagree": 0}, "on_each_pair's_order": {"agree": 6, "disagree": 0}, "mean_difference": -0.335, "mean_absolute_difference_as_percent_of_the_mean_size": 12.6, "mean_absolute_difference_in_changes_between_members_as_percent_of_their_mean_size": 8.2}, "r2SCAN+rVV10 against r2SCAN": {"on_each_member's_sign": {"agree": 4, "disagree": 0}, "on_each_pair's_order": {"agree": 6, "disagree": 0}, "mean_difference": 0.57, "mean_absolute_difference_as_percent_of_the_mean_size": 21.5, "mean_absolute_difference_in_changes_between_members_as_percent_of_their_mean_size": 3.4}, "HSE06 against r2SCAN": {"on_each_member's_sign": {"agree": 4, "disagree": 0}, "on_each_pair's_order": {"agree": 6, "disagree": 0}, "mean_difference": -0.445, "mean_absolute_difference_as_percent_of_the_mean_size": 16.8, "mean_absolute_difference_in_changes_between_members_as_percent_of_their_mean_size": 15.2}}}, {"quantity": "the rigid work of separation, in J/m²", "methods_and_checks": ["The work of separation is the energy to part the crystal at a cut, per unit area, and so is the sum of the two new faces' energies. The rigid one moves the two sides apart with no atom relaxed, and the traction is its slope with the opening. r²SCAN relaxed a member in VASP 6.6.1 (a patched build), and any other functional is a single point on its structures, strained to its own lattice but for HSE06 and r²SCAN+rVV10. On the cases calculated so far, the main method missed its check against published measurements, most of them taken from abstracts or at second hand: Griffith's toughness was off by 31% (0.18 MPa√m) at the median of 37 measured planes of brittle crystals, and too low in 25, and the order was right in 92% of the pairs whose measurements differ by over 30%. The plane of lowest toughness was one that is seen to cleave most readily in 36 of 47 crystals."], "members": [{"member": "(1 0 0)", "r2SCAN": 3.61, "PBEsol": 3.23, "r2SCAN+rVV10": 4.15}, {"member": "(1 1 0)", "note": "Even in the plane's own cell, the clean faces are a reconstruction that the search found, and which may need heat to form. Relaxed as they were cut, their work without spin is 0.59 J/m², or 32%, higher. The cut's two faces differ, and charge or a field can pass between them through so thin a slab. The work may then depend on its thickness.", "r2SCAN": 3.83, "PBEsol": 3.42, "r2SCAN+rVV10": 4.32}, {"member": "(0 0 1)", "note": "The narrow slab's relaxation reaches its held middle, whose bonds changed by up to 1.5% and whose forces reach 0.7 eV/Å. So a thicker slab may give a lower work.", "r2SCAN": 6.71, "PBEsol": 6.27, "r2SCAN+rVV10": 7.21}, {"member": "(1 0 1)", "r2SCAN": 5.16, "PBEsol": 4.77, "r2SCAN+rVV10": 5.67}], "agreement": {"margin": 0.03, "all methods": {"on_each_member's_sign": {"agree": 4, "disagree": 0}, "on_each_pair's_order": {"agree": 6, "disagree": 0}}, "PBEsol against r2SCAN": {"on_each_member's_sign": {"agree": 4, "disagree": 0}, "on_each_pair's_order": {"agree": 6, "disagree": 0}, "mean_difference": -0.405, "mean_absolute_difference_as_percent_of_the_mean_size": 8.4, "mean_absolute_difference_in_changes_between_members_as_percent_of_their_mean_size": 1.9}, "r2SCAN+rVV10 against r2SCAN": {"on_each_member's_sign": {"agree": 4, "disagree": 0}, "on_each_pair's_order": {"agree": 6, "disagree": 0}, "mean_difference": 0.51, "mean_absolute_difference_as_percent_of_the_mean_size": 10.6, "mean_absolute_difference_in_changes_between_members_as_percent_of_their_mean_size": 1.5}}}, {"quantity": "the peak of the rigid traction, in GPa", "methods_and_checks": ["The work of separation is the energy to part the crystal at a cut, per unit area, and so is the sum of the two new faces' energies. The rigid one moves the two sides apart with no atom relaxed, and the traction is its slope with the opening. r²SCAN relaxed a member in VASP 6.6.1 (a patched build), and any other functional is a single point on its structures, strained to its own lattice but for HSE06 and r²SCAN+rVV10. On the cases calculated so far, the main method missed its check against published measurements, most of them taken from abstracts or at second hand: Griffith's toughness was off by 31% (0.18 MPa√m) at the median of 37 measured planes of brittle crystals, and too low in 25, and the order was right in 92% of the pairs whose measurements differ by over 30%. The plane of lowest toughness was one that is seen to cleave most readily in 36 of 47 crystals."], "members": [{"member": "(1 0 0)", "r2SCAN": 30.1, "PBEsol": 27.8, "r2SCAN+rVV10": 31.9}, {"member": "(1 1 0)", "note": "Even in the plane's own cell, the clean faces are a reconstruction that the search found, and which may need heat to form. Relaxed as they were cut, their work without spin is 0.59 J/m², or 32%, higher. The cut's two faces differ, and charge or a field can pass between them through so thin a slab. The work may then depend on its thickness.", "r2SCAN": 31.2, "PBEsol": 28.8, "r2SCAN+rVV10": 33.0}, {"member": "(0 0 1)", "note": "The narrow slab's relaxation reaches its held middle, whose bonds changed by up to 1.5% and whose forces reach 0.7 eV/Å. So a thicker slab may give a lower work.", "r2SCAN": 55.3, "PBEsol": 52.5, "r2SCAN+rVV10": 56.8}, {"member": "(1 0 1)", "r2SCAN": 47.5, "PBEsol": 44.2, "r2SCAN+rVV10": 49.0}], "agreement": {"margin": 0.3, "all methods": {"on_each_member's_sign": {"agree": 4, "disagree": 0}, "on_each_pair's_order": {"agree": 6, "disagree": 0}}, "PBEsol against r2SCAN": {"on_each_member's_sign": {"agree": 4, "disagree": 0}, "on_each_pair's_order": {"agree": 6, "disagree": 0}, "mean_difference": -2.7, "mean_absolute_difference_as_percent_of_the_mean_size": 6.6, "mean_absolute_difference_in_changes_between_members_as_percent_of_their_mean_size": 3.7}, "r2SCAN+rVV10 against r2SCAN": {"on_each_member's_sign": {"agree": 4, "disagree": 0}, "on_each_pair's_order": {"agree": 6, "disagree": 0}, "mean_difference": 1.65, "mean_absolute_difference_as_percent_of_the_mean_size": 4.0, "mean_absolute_difference_in_changes_between_members_as_percent_of_their_mean_size": 1.3}}}, {"quantity": "Griffith's toughness at its least, in MPa√m", "methods_and_checks": ["The work of separation is the energy to part the crystal at a cut, per unit area, and so is the sum of the two new faces' energies. The rigid one moves the two sides apart with no atom relaxed, and the traction is its slope with the opening. r²SCAN relaxed a member in VASP 6.6.1 (a patched build), and any other functional is a single point on its structures, strained to its own lattice but for HSE06 and r²SCAN+rVV10. On the cases calculated so far, the main method missed its check against published measurements, most of them taken from abstracts or at second hand: Griffith's toughness was off by 31% (0.18 MPa√m) at the median of 37 measured planes of brittle crystals, and too low in 25, and the order was right in 92% of the pairs whose measurements differ by over 30%. The plane of lowest toughness was one that is seen to cleave most readily in 36 of 47 crystals."], "members": [{"member": "(1 0 0)", "r2SCAN": 0.89}, {"member": "(1 1 0)", "note": "Even in the plane's own cell, the clean faces are a reconstruction that the search found, and which may need heat to form. Relaxed as they were cut, their work without spin is 0.59 J/m², or 32%, higher. The cut's two faces differ, and charge or a field can pass between them through so thin a slab. The work may then depend on its thickness.", "r2SCAN": 0.78}, {"member": "(0 0 1)", "note": "The narrow slab's relaxation reaches its held middle, whose bonds changed by up to 1.5% and whose forces reach 0.7 eV/Å. So a thicker slab may give a lower work.", "r2SCAN": 1.28}, {"member": "(1 0 1)", "r2SCAN": 1.05}]}]}